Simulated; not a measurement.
{"material": "P-3m1 TiS₂(0001) on I-42d SiO₂(101)", "family": "junctions of semiconductors and insulators", "design": {"substrate": "SiO2 I-42d", "film": "TiS2", "fit": 1}, "method": "One abrupt interface between two stoichiometric slabs in vacuum, at 0 K, with the film strained to the substrate. Indices are on the axes of each space group's standard setting. Each crystal was relaxed beforehand in r²SCAN+rVV10 in VASP. The learned potential PET-MAD ranked its faces and endings, and with D3 chose the arrangement, and but for magnetic metals and some other magnets set the film's thinning and inner displacements and each slab's far face, which DFT holds as they are. r²SCAN+rVV10 in our DFT code (PAW, 480 eV, dipole correction) relaxed up to 6 Å on each side of the interface, and the same atoms of each slab alone, for up to three pairs of endings. The values are those of the pair with the highest work of separation less the cost of its two cuts, which is the potential's less what the bare slabs gain in DFT. That pair's bare substrate is then looked up in a table, made once beforehand, of the slabs that this library's calculations relaxed for the same cut of that face. The lowest in the same cell and on the same k-mesh is taken, unless one on another mesh, or in a smaller cell that tiles this one, is clearly lower. Any with more paired anions is passed over. The table's slab is run as it stands, in this cell and on this k-mesh, and here it's 1.31 J/m² lower than the search's own. So the work of separation, the substrate's bare levels and the dipole are that slab's. The bare film is the search's own, and may not be its lowest. The film is then joined to that slab again, as it is wherever under 0.5 J/m² of work is left. On that build the new cell ends 0.59 J/m² below the first, so it's reported, and its positions from the learned potential are that placing's. The single points of both bare slabs are then that build's too, as are the bulk runs that line the slabs up. HSE06's edges are from an earlier build, and keep the places that they have there against the middle of r²SCAN+rVV10's gap. Band edges are those of the unstrained bulk crystals in HSE06, plus any spin–orbit shift, lined up by the atoms' potentials in each slab's middle, and followed to the interface along any field there.", "check_against_measurements": {"summary": "The valence offsets were compared with published measurements on 103 pairs, whatever face was measured, and the conduction offsets on 40, many of them derived from measured gaps. They were 0.91 and 0.93 eV off (root mean square). Half of the valence offsets were within 0.38 eV, but 19 missed by over 1 eV, and the worst by 3.9 eV. Sorted afterwards, those with a face that is said to be made neutral by a partly filled plane, or with a warning of a field, did no better than predicting no change, and those with a gap of over 6 eV were about 1.2 eV off. The work and the dipole are unchecked. About a fifth of the library was added after this comparison: most of its magnets, ordered alloys and semimetals, every crystal of over 24 atoms, and those with Pr, Nd or a noble gas.", "properties": {"valence offset": {"bar": "missed, with a mean error in a change of 0.92 eV, against a bar of 0.35 and 1.76 for predicting no change", "least_change_taken_as_resolved": "0.95 eV"}, "conduction offset": {"bar": "missed, with a mean error in a change of 0.70 eV, against a bar of 0.35 and 1.42 for predicting no change", "least_change_taken_as_resolved": "0.95 eV"}}}, "known_limit": "Our DFT code often warns that a k-mesh, which is shifted off Γ, lacks the crystal's symmetry. For 107 bulk crystals with that warning, the HSE06 gaps were within 0.1 eV of VASP's. Its effect on the slabs is untested.", "warnings": ["Nothing tests how far the two crystals would react in time, or whether this interface could be grown. Other faces, endings or oxygen contents can give very different values."], "caution": "Some of these results are doubtful; see the notes after them.", "substrate": {"formula": "SiO2", "space_group": "I-42d", "lattice_lengths_A": [4.886, 4.886, 7.298], "face": "(101)", "cells_in_the_ending": 2, "outer_planes_before_relaxing": "O, Si₂O₂ at 1.6 Å, O₂ at 2.0 Å, Si₂O₂ at 2.5 Å", "on_the_relaxed_bare_face": "each element's outermost atom lies at a depth of 0.0 Å for O and 1.1 Å for Si", "hse06_gap_eV": 7.83, "r2scan_rvv10_gap_without_spin_orbit_coupling_eV": 6.54, "spin_orbit_coupling_included": false, "bare_ionisation_energy_eV": 9.96, "bare_electron_affinity_eV": 2.13}, "film": {"formula": "TiS2", "space_group": "P-3m1", "lattice_lengths_A": [3.412, 3.412, 5.724], "face": "(0001)", "cells_in_the_ending": 1, "outer_planes_before_relaxing": "S, Ti at 1.4 Å, S at 2.8 Å", "on_the_relaxed_bare_face": "each element's outermost atom lies at a depth of 0.0 Å for S and 1.4 Å for Ti", "note": "The lattice lengths are the unstrained crystal's, and the bare levels the strained film's.", "hse06_gap_eV": 0.61, "r2scan_rvv10_gap_without_spin_orbit_coupling_eV": 0.13, "spin_orbit_coupling_included": false, "bare_ionisation_energy_eV": 6.1, "bare_electron_affinity_eV": 5.49}, "fit": "9 cells of TiS₂(0001) on 4 of SiO₂(101), with [2-1-10] along [010], in 85.8 Å² and 228 atoms; the film is strained by −0.9% and −4.5% in the plane and +2.7% along its normal", "values": {"valence_offset_eV": 4.19, "conduction_offset_eV": -3.02, "work_of_separation_J_per_m2": 0.18, "shortest_distance_across_A": 3.03, "interface_dipole_eV": 0.34, "alignment": "straddling (type I), with the lower conduction edge in TiS₂ and the higher valence edge in TiS₂"}, "standard_errors": {"valence_offset_eV": 0.11, "conduction_offset_eV": 0.11, "interface_dipole_eV": 0.11}, "definitions": {"valence_offset_eV": "The film's valence edge less the substrate's.", "conduction_offset_eV": "The film's conduction edge less the substrate's.", "work_of_separation_J_per_m2": "The energy to part the interface into two relaxed slabs, with the film still strained.", "shortest_distance_across_A": "The shortest distance between an atom of the substrate and one of the film.", "interface_dipole_eV": "How far joining raises the film's levels against the substrate's, from where a common vacuum level puts them.", "standard_errors": "Rough allowances for tied endings, a field in a slab, charge in r²SCAN's bands or a semimetal's gap on the k-mesh. They aren't statistical, and leave out the method's own error."}, "search": ["the learned potential PET-MAD, with D3's dispersion, relaxed 32 placings of 2 pairs of endings, and has a work of separation of 0.98 J/m² for the first joined cell, against its own bare slabs", "SiO₂(101) is made neutral by a partly filled outer plane, and ends, before relaxing and in 2 cells of its face, in O, Si₂O₂ at 1.6 Å, O₂ at 2.0 Å, Si₂O₂ at 2.5 Å", "TiS₂ ends, before relaxing and in one cell of its face, in S, Ti at 1.4 Å, S at 2.8 Å"], "other_endings": ["with SiO₂ ending in O, O at 0.4 Å, Si₂O at 0.9 Å, O₂ at 2.5 Å, the search's own cells rank 0.17 J/m² behind in the same DFT, and that pair was taken no further"], "bonding": "shortest distance across 3.03 Å (S–O, the film's atom first); contacts within 1.17 times their covalent radii and 0.7 Å of both atoms' shortest: none", "structure": {"cell_A": [[-9.771, 0.0, 0.0], [-4.886, -8.782, 0.0], [0.0, 0.0, 56.0]], "symbols": "O Si Si O O O O O O Si Si O O Si Si O O O O O O Si Si O O Si Si O O O O O O Si Si O O Si Si O O O O O O Si Si O O Si Si O O O O O O Si Si O O Si Si O O O O O O Si Si O O Si Si O O O O O O Si Si O O Si Si O O O O O O Si Si O O Si Si O O O O O O Si Si O O Si Si O O O O O O Si Si O S Ti S S Ti S S Ti S S Ti S S Ti S S Ti S S Ti S S Ti S S Ti S S Ti S S Ti S S Ti S S Ti S S Ti S S Ti S S Ti S S Ti S S Ti S S Ti S S Ti S S Ti S S Ti S S Ti S S Ti S S Ti S S Ti S S Ti S S Ti S S Ti S S Ti S S Ti S S Ti S S Ti S S Ti S S Ti S S Ti S", "substrate_atoms": 120, "positions_from_the_learned_potential_A": [[-6.8, -6.27, 6.56], [-10.04, -2.19, 8.62], [-7.37, -6.56, 7.95], [-6.22, -3.24, 8.16], [-8.61, -7.64, 8.13], [-8.03, -5.21, 8.74], [-5.52, -0.69, 8.65], [-8.59, -2.63, 8.99], [-6.24, -7.03, 9.1], [-7.44, -3.81, 9.13], [-4.94, -7.94, 9.11], [-6.82, -3.65, 10.61], [-9.27, -8.12, 10.62], [-9.77, -8.15, 12.15], [-7.33, -3.76, 12.15], [-6.11, -0.42, 12.22], [-8.55, -4.81, 12.22], [-7.86, -2.32, 12.66], [-5.41, -6.72, 12.66], [-8.55, -8.62, 13.1], [-6.11, -4.23, 13.1], [-7.33, -0.89, 13.17], [-4.89, -5.28, 13.17], [-6.8, -0.97, 14.69], [-9.24, -5.36, 14.69], [-9.77, -5.44, 16.21], [-7.33, -1.04, 16.21], [-6.11, -6.49, 16.28], [-8.55, -2.1, 16.28], [-7.86, -8.39, 16.72], [-5.41, -4.0, 16.72], [-8.55, -5.9, 17.16], [-6.11, -1.51, 17.16], [-7.33, -6.95, 17.23], [-4.89, -2.56, 17.23], [-6.8, -7.03, 18.75], [-9.24, -2.64, 18.75], [-9.77, -2.72, 20.27], [-7.33, -7.11, 20.27], [-6.11, -3.77, 20.34], [-8.55, -8.16, 20.34], [-7.86, -5.67, 20.78], [-5.41, -1.28, 20.78], [-8.56, -3.19, 21.22], [-6.09, -7.57, 21.22], [-7.32, -4.22, 21.3], [-4.89, -8.64, 21.3], [-6.75, -4.03, 22.8], [-4.44, -0.12, 22.82], [-4.25, -1.07, 24.12], [-7.1, -5.8, 25.33], [-5.3, -2.29, 24.29], [-8.0, -6.48, 24.11], [-6.95, -4.18, 25.31], [-14.04, -8.72, 25.31], [-7.73, -1.85, 24.09], [-5.64, -6.47, 25.46], [-6.7, -3.08, 24.12], [-4.17, -7.1, 25.34], [-8.17, -6.39, 26.45], [-11.68, -6.27, 6.56], [-5.15, -2.19, 8.62], [-12.25, -6.56, 7.95], [-11.11, -3.24, 8.16], [-13.49, -7.64, 8.13], [-3.14, -5.21, 8.74], [-0.63, -0.69, 8.65], [-3.71, -2.63, 8.99], [-11.12, -7.03, 9.1], [-2.56, -3.81, 9.13], [-9.82, -7.94, 9.11], [-11.7, -3.65, 10.61], [-14.15, -8.12, 10.62], [-4.89, -8.15, 12.15], [-2.44, -3.76, 12.15], [-1.22, -0.42, 12.22], [-3.66, -4.81, 12.22], [-2.97, -2.32, 12.66], [-10.3, -6.72, 12.66], [-13.44, -8.62, 13.1], [-10.99, -4.23, 13.1], [-2.44, -0.89, 13.17], [-9.77, -5.28, 13.17], [-1.92, -0.97, 14.69], [-4.36, -5.36, 14.69], [-4.89, -5.44, 16.21], [-2.44, -1.04, 16.21], [-10.99, -6.49, 16.28], [-3.66, -2.1, 16.28], [-12.74, -8.39, 16.72], [-10.3, -4.0, 16.72], [-3.66, -5.9, 17.16], [-1.22, -1.51, 17.16], [-12.21, -6.95, 17.23], [-9.77, -2.56, 17.23], [-11.69, -7.03, 18.75], [-4.36, -2.64, 18.75], [-4.89, -2.72, 20.27], [-12.21, -7.11, 20.27], [-10.99, -3.77, 20.34], [-13.44, -8.16, 20.34], [-12.74, -5.67, 20.78], [-10.3, -1.28, 20.78], [-3.68, -3.18, 21.22], [-10.98, -7.57, 21.22], [-2.44, -4.21, 21.3], [-9.77, -8.64, 21.3], [-11.64, -4.03, 22.8], [-9.31, -0.13, 22.82], [-9.14, -1.06, 24.13], [-11.98, -5.79, 25.23], [-10.19, -2.28, 24.29], [-13.06, -6.39, 24.11], [-11.85, -4.17, 25.3], [-9.16, -8.72, 25.31], [-2.85, -1.84, 24.08], [-10.53, -6.46, 25.09], [-1.82, -3.07, 24.12], [-9.06, -7.1, 25.24], [-12.88, -6.48, 26.45], [-8.8, -5.95, 49.44], [-8.8, -4.01, 47.99], [-10.43, -5.0, 46.55], [-8.8, -6.01, 43.59], [-8.8, -4.07, 42.15], [-10.43, -5.05, 40.7], [-8.8, -6.01, 37.71], [-8.8, -4.07, 36.27], [-10.43, -5.05, 34.82], [-8.8, -6.07, 31.87], [-8.8, -4.12, 30.43], [-10.43, -5.12, 28.98], [-12.06, -5.95, 49.44], [-2.29, -4.01, 47.99], [-3.91, -5.0, 46.55], [-12.06, -6.01, 43.59], [-2.28, -4.07, 42.15], [-3.91, -5.05, 40.7], [-12.06, -6.01, 37.71], [-2.28, -4.07, 36.27], [-3.91, -5.05, 34.82], [-12.06, -6.07, 31.87], [-12.06, -4.13, 30.43], [-3.92, -5.11, 28.98], [-5.54, -5.95, 49.44], [-5.54, -4.01, 47.99], [-7.17, -5.0, 46.55], [-5.54, -6.01, 43.59], [-5.54, -4.07, 42.15], [-7.17, -5.05, 40.7], [-5.54, -6.01, 37.71], [-5.54, -4.07, 36.27], [-7.17, -5.05, 34.82], [-5.54, -6.07, 31.87], [-5.54, -4.12, 30.43], [-7.17, -5.11, 28.98], [-2.29, -0.09, 49.44], [-7.17, -6.93, 47.99], [-8.8, -7.93, 46.55], [-2.28, -0.16, 43.59], [-7.17, -7.0, 42.15], [-8.8, -7.98, 40.7], [-2.28, -0.16, 37.71], [-7.17, -7.0, 36.27], [-8.8, -7.98, 34.82], [-2.29, -0.21, 31.87], [-7.17, -7.05, 30.43], [-8.8, -8.04, 28.98], [-5.54, -0.09, 49.44], [-10.43, -6.93, 47.99], [-12.06, -7.93, 46.55], [-5.54, -0.16, 43.59], [-10.43, -7.0, 42.15], [-12.06, -7.98, 40.7], [-5.54, -0.16, 37.71], [-10.43, -7.0, 36.27], [-12.06, -7.98, 34.82], [-5.55, -0.21, 31.87], [-10.42, -7.05, 30.43], [-12.06, -8.04, 28.98], [-8.8, -0.09, 49.44], [-3.92, -6.93, 47.99], [-5.54, -7.93, 46.55], [-8.8, -0.16, 43.59], [-3.91, -7.0, 42.15], [-5.54, -7.98, 40.7], [-8.8, -0.16, 37.71], [-3.91, -7.0, 36.27], [-5.54, -7.98, 34.82], [-8.8, -0.21, 31.87], [-13.68, -7.05, 30.43], [-5.54, -8.04, 28.98], [-10.43, -3.02, 49.44], [-0.66, -1.08, 47.99], [-2.29, -2.07, 46.55], [-10.43, -3.08, 43.59], [-0.65, -1.14, 42.15], [-2.28, -2.13, 40.7], [-10.43, -3.08, 37.71], [-0.65, -1.14, 36.27], [-2.28, -2.13, 34.82], [-10.43, -3.14, 31.87], [-10.42, -1.2, 30.43], [-2.29, -2.19, 28.98], [-3.91, -3.02, 49.44], [-3.92, -1.08, 47.99], [-5.54, -2.07, 46.55], [-3.91, -3.08, 43.59], [-3.91, -1.14, 42.15], [-5.54, -2.13, 40.7], [-3.91, -3.08, 37.71], [-3.91, -1.14, 36.27], [-5.54, -2.13, 34.82], [-3.92, -3.14, 31.87], [-3.91, -1.2, 30.43], [-5.54, -2.19, 28.98], [-7.17, -3.02, 49.44], [-7.17, -1.08, 47.99], [-8.8, -2.07, 46.55], [-7.17, -3.08, 43.59], [-7.17, -1.14, 42.15], [-8.8, -2.13, 40.7], [-7.17, -3.08, 37.71], [-7.17, -1.14, 36.27], [-8.8, -2.13, 34.82], [-7.17, -3.14, 31.87], [-7.16, -1.2, 30.42], [-8.8, -2.19, 28.98]], "relaxed_positions_A": [[-6.8, -6.27, 6.56], [-10.04, -2.19, 8.62], [-7.37, -6.56, 7.95], [-6.22, -3.24, 8.16], [-8.61, -7.64, 8.13], [-8.03, -5.21, 8.74], [-5.52, -0.69, 8.65], [-8.59, -2.63, 8.99], [-6.24, -7.03, 9.1], [-7.44, -3.81, 9.13], [-4.94, -7.94, 9.11], [-6.82, -3.65, 10.61], [-9.27, -8.12, 10.62], [-9.77, -8.15, 12.15], [-7.33, -3.76, 12.15], [-6.11, -0.42, 12.22], [-8.55, -4.81, 12.22], [-7.86, -2.32, 12.66], [-5.41, -6.72, 12.66], [-8.55, -8.62, 13.1], [-6.11, -4.23, 13.1], [-7.33, -0.89, 13.17], [-4.89, -5.28, 13.17], [-6.8, -0.97, 14.69], [-9.24, -5.36, 14.69], [-9.77, -5.44, 16.21], [-7.33, -1.04, 16.21], [-6.11, -6.49, 16.28], [-8.55, -2.1, 16.28], [-7.86, -8.39, 16.72], [-5.41, -4.0, 16.72], [-8.55, -5.9, 17.16], [-6.11, -1.51, 17.16], [-7.33, -6.95, 17.23], [-4.89, -2.56, 17.23], [-6.8, -7.03, 18.75], [-9.24, -2.64, 18.75], [-9.77, -2.72, 20.27], [-7.33, -7.11, 20.27], [-6.11, -3.77, 20.34], [-8.55, -8.16, 20.34], [-7.86, -5.67, 20.78], [-5.41, -1.28, 20.78], [-8.56, -3.19, 21.21], [-6.09, -7.57, 21.22], [-7.32, -4.22, 21.3], [-4.88, -8.64, 21.3], [-6.75, -4.04, 22.81], [-4.44, -0.13, 22.82], [-4.25, -1.08, 24.13], [-7.1, -5.8, 25.33], [-5.3, -2.3, 24.29], [-7.99, -6.49, 24.1], [-6.96, -4.18, 25.31], [-14.05, -8.73, 25.32], [-7.73, -1.85, 24.09], [-5.65, -6.47, 25.46], [-6.7, -3.09, 24.13], [-4.18, -7.11, 25.34], [-8.19, -6.4, 26.43], [-11.68, -6.27, 6.56], [-5.15, -2.19, 8.62], [-12.25, -6.56, 7.95], [-11.11, -3.24, 8.16], [-13.49, -7.64, 8.13], [-3.14, -5.21, 8.74], [-0.63, -0.69, 8.65], [-3.71, -2.63, 8.99], [-11.12, -7.03, 9.1], [-2.56, -3.81, 9.13], [-9.82, -7.94, 9.11], [-11.7, -3.65, 10.61], [-14.15, -8.12, 10.62], [-4.89, -8.15, 12.15], [-2.44, -3.76, 12.15], [-1.22, -0.42, 12.22], [-3.66, -4.81, 12.22], [-2.97, -2.32, 12.66], [-10.3, -6.72, 12.66], [-13.44, -8.62, 13.1], [-10.99, -4.23, 13.1], [-2.44, -0.89, 13.17], [-9.77, -5.28, 13.17], [-1.92, -0.97, 14.69], [-4.36, -5.36, 14.69], [-4.89, -5.44, 16.21], [-2.44, -1.04, 16.21], [-10.99, -6.49, 16.28], [-3.66, -2.1, 16.28], [-12.74, -8.39, 16.72], [-10.3, -4.0, 16.72], [-3.66, -5.9, 17.16], [-1.22, -1.51, 17.16], [-12.21, -6.95, 17.23], [-9.77, -2.56, 17.23], [-11.69, -7.03, 18.75], [-4.36, -2.64, 18.75], [-4.89, -2.72, 20.27], [-12.21, -7.11, 20.27], [-10.99, -3.77, 20.34], [-13.44, -8.16, 20.34], [-12.74, -5.67, 20.78], [-10.3, -1.28, 20.78], [-3.67, -3.18, 21.21], [-10.98, -7.57, 21.22], [-2.44, -4.22, 21.3], [-9.77, -8.64, 21.3], [-11.64, -4.04, 22.8], [-9.32, -0.14, 22.82], [-9.14, -1.08, 24.14], [-11.98, -5.81, 25.22], [-10.18, -2.3, 24.29], [-13.07, -6.41, 24.1], [-11.85, -4.19, 25.3], [-9.16, -8.73, 25.31], [-2.85, -1.85, 24.08], [-10.53, -6.48, 25.06], [-1.82, -3.09, 24.13], [-9.07, -7.11, 25.23], [-12.87, -6.5, 26.43], [-8.8, -5.96, 49.42], [-8.8, -4.02, 47.97], [-10.43, -5.01, 46.53], [-8.8, -6.02, 43.57], [-8.8, -4.08, 42.13], [-10.43, -5.06, 40.68], [-8.8, -6.02, 37.69], [-8.8, -4.08, 36.25], [-10.43, -5.06, 34.8], [-8.8, -6.06, 31.86], [-8.8, -4.12, 30.41], [-10.43, -5.12, 28.96], [-12.06, -5.96, 49.42], [-2.29, -4.02, 47.97], [-3.92, -5.01, 46.53], [-12.06, -6.02, 43.57], [-2.28, -4.08, 42.13], [-3.91, -5.06, 40.68], [-12.06, -6.02, 37.69], [-2.28, -4.08, 36.25], [-3.91, -5.06, 34.8], [-12.05, -6.06, 31.86], [-12.06, -4.13, 30.42], [-3.92, -5.1, 29.0], [-5.54, -5.96, 49.42], [-5.55, -4.02, 47.97], [-7.17, -5.01, 46.53], [-5.54, -6.02, 43.57], [-5.54, -4.08, 42.13], [-7.17, -5.06, 40.68], [-5.54, -6.02, 37.69], [-5.54, -4.08, 36.25], [-7.17, -5.06, 34.8], [-5.54, -6.07, 31.87], [-5.54, -4.12, 30.45], [-7.15, -5.1, 28.99], [-2.29, -0.1, 49.42], [-7.17, -6.94, 47.97], [-8.8, -7.93, 46.53], [-2.29, -0.16, 43.57], [-7.17, -7.01, 42.13], [-8.8, -7.99, 40.68], [-2.29, -0.16, 37.69], [-7.17, -7.01, 36.25], [-8.8, -7.99, 34.8], [-2.28, -0.21, 31.86], [-7.17, -7.05, 30.42], [-8.8, -8.05, 28.98], [-5.54, -0.1, 49.42], [-10.43, -6.94, 47.97], [-12.06, -7.93, 46.53], [-5.54, -0.16, 43.57], [-10.43, -7.01, 42.13], [-12.06, -7.99, 40.68], [-5.54, -0.16, 37.69], [-10.43, -7.01, 36.25], [-12.06, -7.99, 34.8], [-5.54, -0.21, 31.87], [-10.43, -7.06, 30.42], [-12.05, -8.05, 28.98], [-8.8, -0.1, 49.42], [-3.92, -6.94, 47.97], [-5.54, -7.93, 46.53], [-8.8, -0.16, 43.57], [-3.91, -7.01, 42.13], [-5.54, -7.99, 40.68], [-8.8, -0.16, 37.69], [-3.91, -7.01, 36.25], [-5.54, -7.99, 34.8], [-8.81, -0.21, 31.86], [-13.68, -7.05, 30.42], [-5.54, -8.03, 28.96], [-10.43, -3.03, 49.42], [-0.66, -1.09, 47.97], [-2.29, -2.08, 46.53], [-10.43, -3.09, 43.57], [-0.66, -1.15, 42.13], [-2.29, -2.14, 40.68], [-10.43, -3.09, 37.69], [-0.66, -1.15, 36.25], [-2.29, -2.14, 34.8], [-10.43, -3.13, 31.85], [-10.42, -1.2, 30.41], [-2.29, -2.19, 28.97], [-3.92, -3.03, 49.42], [-3.92, -1.09, 47.97], [-5.54, -2.08, 46.53], [-3.91, -3.09, 43.57], [-3.91, -1.15, 42.13], [-5.54, -2.14, 40.68], [-3.91, -3.09, 37.69], [-3.91, -1.15, 36.25], [-5.54, -2.14, 34.8], [-3.9, -3.13, 31.87], [-3.91, -1.2, 30.43], [-5.54, -2.19, 28.98], [-7.17, -3.03, 49.42], [-7.17, -1.09, 47.97], [-8.8, -2.08, 46.53], [-7.17, -3.09, 43.57], [-7.17, -1.15, 42.13], [-8.8, -2.14, 40.68], [-7.17, -3.09, 37.69], [-7.17, -1.15, 36.25], [-8.8, -2.14, 34.8], [-7.18, -3.13, 31.87], [-7.17, -1.2, 30.43], [-8.79, -2.19, 28.96]], "largest_force_eV_per_A": 0.033}, "notes_on_the_results": {"warnings": ["The slab of SiO₂ carries a field, by which its levels are put 0.72 eV higher at the interface than in its middle. The values are less sure for that.", "Alone, the slab of SiO₂ has states deep in its gap, as a face that isn't fully reconstructed does. Its bare levels, the dipole and the work may therefore be far from a real surface's, and so may the line-up where the crystals hardly bond.", "In the slab of TiS₂, the elements' potentials have shifted from the bulk's by amounts that differ by 0.29 eV, and their mean places its edges.", "Alone, the slab of TiS₂ has states deep in its gap, as a face that isn't fully reconstructed does. Its bare levels, the dipole and the work may therefore be far from a real surface's, and so may the line-up where the crystals hardly bond.", "The joined cell has next to no gap in r²SCAN, so the offsets depend on how the states there are filled.", "The joined cell has rearranged, moving an atom of Si in SiO₂ by 2.1 Å, and another search could end elsewhere.", "Alone, the slab of SiO₂ has rearranged, moving an atom of Si by 2.1 Å, much as in the joined cell. Its bare levels are that slab's, and the work is measured against it.", "The comparison with measurements had each search's own bare slabs and joined cell, so it doesn't test a work that is found this way."]}, "run_times": ["structure search with the learned potential PET-MAD and D3 (228 atoms): 615 s on 16 vCPUs (Intel Xeon).", "r²SCAN+rVV10 potentials and edges of a bulk crystal in our DFT code, 2 runs (3 to 6 atoms): 6 to 9 s each on 16 vCPUs (AMD EPYC, Intel Xeon).", "HSE06 band edges of a bulk crystal in our DFT code, 2 runs (3 to 6 atoms): 8 to 12 s each on 16 vCPUs (AMD EPYC, Intel Xeon).", "r²SCAN+rVV10 relaxation of a slab in our DFT code, 5 runs (108 to 228 atoms): 43 to 1,103 s each on 16 vCPUs (AMD EPYC, Intel Xeon).", "r²SCAN+rVV10 single point of a slab in our DFT code, 2 runs (228 atoms): 256 to 517 s each on 60 vCPUs (AMD EPYC, Intel Xeon).", "r²SCAN+rVV10 single point of a slab in our DFT code, 3 runs (108 to 120 atoms): 88 to 229 s each on 16 vCPUs (AMD EPYC, Intel Xeon).", "r²SCAN+rVV10 single point of the table's slab in our DFT code (120 atoms): 138 s on 16 vCPUs (AMD EPYC).", "r²SCAN+rVV10 single point of a slab in our DFT code, 2 runs (228 atoms): 182 to 304 s each on 32 vCPUs (AMD EPYC, Intel Xeon).", "r²SCAN+rVV10 single point of a slab in our DFT code, 2 runs (108 to 120 atoms): 104 to 213 s each on 16 vCPUs (Intel Xeon).", "potentials and band edges of a bulk crystal in our DFT code, in r²SCAN+rVV10, 2 runs (3 to 6 atoms): 9 to 10 s each on 16 vCPUs (AMD EPYC, Intel Xeon).", "search of a film's placings with the learned potential PET-MAD and D3 (228 atoms): 152 s on 16 vCPUs (AMD EPYC).", "r²SCAN+rVV10 relaxation of a slab in our DFT code (228 atoms): 127 s on 32 vCPUs (AMD EPYC).", "HSE06 band edges of SiO₂, at listed points and over the zone, in our DFT code (6 atoms): 9 s on 16 vCPUs (AMD EPYC).", "HSE06 band edges of TiS₂, at listed points and over the zone, in our DFT code (3 atoms): 8 s on 16 vCPUs (AMD EPYC)."]}